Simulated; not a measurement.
{"material": "Pnma LaScO₃(100) on P-4m2 AlInP₂(112) [zincblende (110)]", "family": "junctions of semiconductors and insulators", "design": {"substrate": "AlInP2", "film": "LaScO3", "fit": 1}, "method": "One abrupt interface between two stoichiometric slabs in vacuum, at 0 K, with the film strained to the substrate. Indices are on the axes of each space group's standard setting. Each crystal was relaxed beforehand in r²SCAN+rVV10 in VASP. The learned potential PET-MAD ranked its faces and endings, and with D3 chose the arrangement, and but for magnetic metals and some other magnets set the film's thinning and inner displacements and each slab's far face, which DFT holds as they are. r²SCAN+rVV10 in our DFT code (PAW, 480 eV, dipole correction) relaxed up to 6 Å on each side of the interface, and the same atoms of each slab alone, for up to three pairs of endings. The values are those of the pair with the highest work of separation less the cost of its two cuts, which is the potential's less what the bare slabs gain in DFT. Band edges are those of the unstrained bulk crystals in HSE06, plus any spin–orbit shift from r²SCAN in VASP, lined up by the atoms' potentials in each slab's middle, and followed to the interface along any field there.", "check_against_measurements": {"summary": "The valence offsets were compared with published measurements on 103 pairs, whatever face was measured, and the conduction offsets on 40, many of them derived from measured gaps. They were 0.91 and 0.93 eV off (root mean square). Half of the valence offsets were within 0.38 eV, but 19 missed by over 1 eV, and the worst by 3.9 eV. Sorted afterwards, those with a face that is said to be made neutral by a partly filled plane, or with a warning of a field, did no better than predicting no change, and those with a gap of over 6 eV were about 1.2 eV off. The work and the dipole are unchecked. About a fifth of the library was added after this comparison: most of its magnets, ordered alloys and semimetals, every crystal of over 24 atoms, and those with Pr, Nd or a noble gas.", "properties": {"valence offset": {"bar": "missed, with a mean error in a change of 0.92 eV, against a bar of 0.35 and 1.76 for predicting no change", "least_change_taken_as_resolved": "0.95 eV"}, "conduction offset": {"bar": "missed, with a mean error in a change of 0.70 eV, against a bar of 0.35 and 1.42 for predicting no change", "least_change_taken_as_resolved": "0.95 eV"}}}, "warnings": ["AlInP₂ is a small ordered cell, which stands for a crystal whose mixed atoms are usually disordered. Its gap and band edges may differ from a random one's by a few tenths of an eV.", "Nothing tests how far the two crystals would react in time, or whether this interface could be grown. Other faces, endings or oxygen contents can give very different values."], "substrate": {"formula": "AlInP2", "space_group": "P-4m2", "lattice_lengths_A": [4.0, 4.0, 5.688], "face": "(112)", "cells_in_the_ending": 1, "outer_planes_before_relaxing": "AlInP₂, AlInP₂ at 2.1 Å", "on_the_relaxed_bare_face": "each element's outermost atom lies at a depth of 0.0 Å for P, 0.7 Å for In and 0.7 Å for Al", "hse06_gap_eV": 2.19, "r2scan_rvv10_gap_without_spin_orbit_coupling_eV": 1.84, "spin_orbit_coupling_included": true, "bare_ionisation_energy_eV": 5.84, "bare_electron_affinity_eV": 3.65}, "film": {"formula": "LaScO3", "space_group": "Pnma", "lattice_lengths_A": [5.786, 8.083, 5.672], "face": "(100)", "cells_in_the_ending": 1, "outer_planes_before_relaxing": "O₂, LaSc₂O at 1.1 Å, LaO at 1.4 Å, O₂ at 2.4 Å", "on_the_relaxed_bare_face": "each element's outermost atom lies at a depth of 0.0 Å for O, 0.7 Å for La and 0.9 Å for Sc", "note": "The lattice lengths are the unstrained crystal's, and the bare levels the strained film's.", "hse06_gap_eV": 5.84, "r2scan_rvv10_gap_without_spin_orbit_coupling_eV": 4.51, "spin_orbit_coupling_included": true, "bare_ionisation_energy_eV": 6.98, "bare_electron_affinity_eV": 1.15}, "fit": "1 cell of LaScO₃(100) on 1 of AlInP₂(112), with [001] along [1-10], in 45.4 Å² and 106 atoms; the film is strained by −0.3% and −0.8% in the plane and +0.5% along its normal", "values": {"valence_offset_eV": -2.53, "conduction_offset_eV": 1.12, "work_of_separation_J_per_m2": 1.64, "shortest_distance_across_A": 1.79, "interface_dipole_eV": -1.39, "alignment": "straddling (type I), with the lower conduction edge in AlInP₂ and the higher valence edge in AlInP₂"}, "standard_errors": {}, "definitions": {"valence_offset_eV": "The film's valence edge less the substrate's.", "conduction_offset_eV": "The film's conduction edge less the substrate's.", "work_of_separation_J_per_m2": "The energy to part the interface into two relaxed slabs, with the film still strained.", "shortest_distance_across_A": "The shortest distance between an atom of the substrate and one of the film.", "interface_dipole_eV": "How far joining raises the film's levels against the substrate's, from where a common vacuum level puts them."}, "search": ["the learned potential PET-MAD, with D3's dispersion, relaxed 32 placings, and has a work of separation of 1.72 J/m² for this one", "AlInP₂ ends, before relaxing and in one cell of its face, in AlInP₂, AlInP₂ at 2.1 Å", "LaScO₃ ends, before relaxing and in one cell of its face, in O₂, LaSc₂O at 1.1 Å, LaO at 1.4 Å, O₂ at 2.4 Å", "AlInP₂'s indices are on its ordered cell's axes, and its (112) is the (110) face of its parent zincblende"], "other_endings": [], "bonding": "shortest distance across 1.79 Å (O–Al, the film's atom first); contacts within 1.17 times their covalent radii and 0.7 Å of both atoms' shortest: O–Al 2.2 per nm² at 1.79 Å, O–In 2.2 per nm² at 2.15 Å, La–P 4.4 per nm² at 2.93–3.19 Å", "structure": {"cell_A": [[5.656, 0.0, 0.0], [0.0, 8.022, 0.0], [0.0, 0.0, 50.4]], "symbols": "P In Al P P In Al P P In Al P P In Al P P In Al P P In Al P P In Al P P In Al P P In Al P O O La O Sc Sc O La O O O O La O Sc Sc O La O O O O La O Sc Sc O La O O O O La O Sc Sc O La O O O O La O Sc Sc O La O O O O La O Sc Sc O La O O O O La O Sc Sc O La O O", "substrate_atoms": 36, "positions_from_the_learned_potential_A": [[4.18, 5.84, 6.59], [5.26, 7.99, 7.27], [5.23, 3.91, 7.32], [3.98, 2.04, 6.76], [1.39, 3.85, 8.8], [2.83, 5.94, 8.77], [2.82, 1.95, 8.82], [1.42, 0.02, 8.99], [4.22, 1.86, 10.77], [5.63, 3.96, 10.91], [5.64, 7.96, 10.9], [4.2, 6.05, 10.94], [1.41, 7.88, 12.8], [2.83, 1.95, 12.88], [2.83, 5.96, 12.88], [1.41, 4.05, 12.98], [4.24, 5.88, 14.8], [5.66, 7.98, 14.89], [-0.0, 3.97, 14.89], [4.24, 2.05, 14.98], [1.41, 3.89, 16.81], [2.83, 5.98, 16.9], [2.83, 1.97, 16.9], [1.41, 0.06, 16.99], [4.23, 1.87, 18.81], [5.64, 3.97, 18.89], [5.65, 7.99, 18.89], [4.24, 6.08, 18.99], [1.44, 7.9, 20.78], [2.82, 2.0, 20.93], [2.83, 5.96, 20.92], [1.4, 4.08, 20.97], [4.03, 5.85, 22.93], [5.49, 7.9, 22.67], [5.61, 4.06, 22.85], [4.23, 2.09, 23.01], [4.53, 0.06, 43.81], [4.53, 3.84, 43.81], [5.3, 5.96, 43.1], [2.07, 1.95, 43.19], [2.74, 3.86, 42.86], [2.74, 0.04, 42.86], [2.97, 5.96, 42.8], [5.44, 1.95, 42.76], [0.94, 7.57, 41.76], [0.94, 4.35, 41.76], [3.69, 0.34, 41.14], [3.69, 3.56, 41.14], [2.48, 5.96, 40.32], [0.31, 1.95, 40.24], [5.43, 3.95, 40.05], [5.43, 7.97, 40.05], [4.86, 5.96, 39.91], [2.63, 1.95, 39.72], [1.42, 7.54, 38.84], [1.43, 4.38, 38.85], [4.25, 0.37, 38.31], [4.25, 3.53, 38.31], [5.47, 5.96, 37.39], [2.01, 1.95, 37.31], [2.58, 3.95, 37.12], [2.58, 7.96, 37.12], [3.14, 5.96, 36.93], [5.34, 1.95, 36.86], [0.9, 7.54, 35.94], [0.9, 4.38, 35.94], [3.73, 0.37, 35.4], [3.73, 3.53, 35.4], [2.51, 5.96, 34.48], [0.31, 1.95, 34.41], [5.4, 3.95, 34.22], [5.4, 7.96, 34.22], [4.84, 5.96, 34.03], [2.64, 1.95, 33.95], [1.42, 7.54, 33.03], [1.43, 4.38, 33.03], [4.25, 0.37, 32.49], [4.25, 3.53, 32.5], [5.47, 5.96, 31.57], [2.01, 1.95, 31.5], [2.58, 3.95, 31.31], [2.58, 7.96, 31.31], [3.14, 5.96, 31.12], [5.34, 1.95, 31.05], [0.9, 7.54, 30.12], [0.9, 4.38, 30.12], [3.73, 0.37, 29.62], [3.73, 3.54, 29.61], [2.53, 5.95, 28.57], [0.24, 1.96, 28.53], [5.39, 3.97, 28.45], [5.39, 7.95, 28.46], [4.9, 5.96, 28.25], [2.62, 1.95, 28.2], [1.43, 7.68, 27.3], [1.39, 4.26, 27.22], [4.27, 0.28, 26.7], [4.25, 3.62, 26.68], [5.37, 5.97, 25.81], [2.19, 1.96, 25.84], [2.53, 4.02, 25.54], [2.52, 7.9, 25.59], [3.0, 5.96, 25.92], [5.55, 1.94, 25.64], [0.76, 7.79, 24.59], [0.77, 4.14, 24.43]], "relaxed_positions_A": [[4.18, 5.84, 6.59], [5.26, 7.99, 7.27], [5.23, 3.91, 7.32], [3.98, 2.04, 6.76], [1.39, 3.85, 8.8], [2.83, 5.94, 8.77], [2.82, 1.95, 8.82], [1.42, 0.02, 8.99], [4.22, 1.86, 10.77], [5.63, 3.96, 10.91], [5.64, 7.96, 10.9], [4.2, 6.05, 10.94], [1.41, 7.88, 12.8], [2.83, 1.95, 12.88], [2.83, 5.96, 12.88], [1.41, 4.05, 12.98], [4.24, 5.88, 14.8], [5.66, 7.98, 14.89], [0.0, 3.97, 14.89], [4.24, 2.05, 14.98], [1.41, 3.89, 16.81], [2.83, 5.98, 16.9], [2.83, 1.97, 16.9], [1.41, 0.06, 16.99], [4.23, 1.87, 18.83], [5.64, 3.97, 18.89], [5.65, 7.99, 18.89], [4.24, 6.08, 19.0], [1.43, 7.89, 20.79], [2.81, 1.99, 20.93], [2.83, 5.96, 20.93], [1.4, 4.08, 20.98], [4.01, 5.83, 22.96], [5.47, 7.9, 22.69], [5.61, 4.06, 22.86], [4.2, 2.11, 23.04], [4.54, 0.07, 43.83], [4.55, 3.85, 43.83], [5.32, 5.97, 43.13], [2.08, 1.96, 43.22], [2.76, 3.87, 42.89], [2.76, 0.05, 42.89], [2.99, 5.97, 42.82], [5.46, 1.96, 42.79], [0.96, 7.58, 41.78], [0.96, 4.36, 41.78], [3.7, 0.35, 41.17], [3.71, 3.57, 41.17], [2.5, 5.97, 40.35], [0.33, 1.96, 40.27], [5.45, 3.96, 40.07], [5.45, 7.99, 40.07], [4.88, 5.97, 39.93], [2.65, 1.96, 39.75], [1.44, 7.55, 38.87], [1.45, 4.39, 38.87], [4.27, 0.38, 38.34], [4.27, 3.54, 38.34], [5.48, 5.97, 37.41], [2.03, 1.96, 37.34], [2.59, 3.96, 37.15], [2.59, 7.98, 37.15], [3.16, 5.97, 36.96], [5.36, 1.96, 36.89], [0.92, 7.55, 35.96], [0.91, 4.39, 35.97], [3.74, 0.38, 35.43], [3.74, 3.54, 35.43], [2.53, 5.97, 34.51], [0.33, 1.96, 34.43], [5.42, 3.96, 34.24], [5.42, 7.98, 34.24], [4.86, 5.97, 34.05], [2.66, 1.96, 33.98], [1.44, 7.55, 33.06], [1.45, 4.39, 33.06], [4.27, 0.38, 32.52], [4.27, 3.54, 32.52], [5.48, 5.97, 31.6], [2.03, 1.96, 31.53], [2.59, 3.96, 31.34], [2.59, 7.98, 31.34], [3.16, 5.97, 31.15], [5.36, 1.96, 31.07], [0.92, 7.55, 30.15], [0.91, 4.39, 30.15], [3.75, 0.38, 29.64], [3.74, 3.56, 29.63], [2.54, 5.96, 28.59], [0.25, 1.96, 28.56], [5.4, 3.98, 28.47], [5.41, 7.96, 28.48], [4.92, 5.97, 28.3], [2.64, 1.96, 28.21], [1.44, 7.7, 27.31], [1.39, 4.25, 27.23], [4.28, 0.28, 26.71], [4.26, 3.64, 26.7], [5.4, 5.97, 25.83], [2.22, 1.96, 25.84], [2.55, 4.03, 25.53], [2.53, 7.91, 25.6], [3.01, 5.97, 25.96], [5.57, 1.95, 25.64], [0.78, 7.79, 24.61], [0.78, 4.14, 24.45]], "largest_force_eV_per_A": 0.06}, "run_times": ["structure search with the learned potential PET-MAD and D3 (106 atoms): 178 s on 16 vCPUs (Intel Xeon).", "r²SCAN+rVV10 potentials and edges of a bulk crystal in our DFT code, 2 runs (4 to 20 atoms): 5 to 11 s each on 16 vCPUs (AMD EPYC).", "HSE06 band edges of a bulk crystal in our DFT code (4 atoms): 7 s on 16 vCPUs (AMD EPYC).", "HSE06 band edges of a bulk crystal in our DFT code (20 atoms): 10 s on 60 vCPUs (AMD EPYC).", "r²SCAN+rVV10 relaxation of a slab in our DFT code, 3 runs (36 to 106 atoms): 44 to 204 s each on 16 vCPUs (AMD EPYC).", "r²SCAN+rVV10 single point of a slab in our DFT code, 3 runs (36 to 106 atoms): 16 to 120 s each on 16 vCPUs (AMD EPYC, Intel Xeon)."]}